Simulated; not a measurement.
{"material": "Fm-3m PbS(111) on R-3m Bi₂Te₂Se(0001)", "family": "junctions of semiconductors and insulators", "design": {"substrate": "Bi2Te2Se", "film": "PbS", "fit": 1}, "method": "One abrupt interface between two stoichiometric slabs in vacuum, at 0 K, with the film strained to the substrate. Indices are on the axes of each space group's standard setting. Each crystal was relaxed beforehand in r²SCAN+rVV10 in VASP. The learned potential PET-MAD ranked its faces and endings, and with D3 chose the arrangement, and but for magnetic metals and some other magnets set the film's thinning and inner displacements and each slab's far face, which DFT holds as they are. r²SCAN+rVV10 in our DFT code (PAW, 480 eV, dipole correction) relaxed up to 6 Å on each side of the interface, and the same atoms of each slab alone, for up to three pairs of endings. The values are those of the pair with the highest work of separation less the cost of its two cuts, which is the potential's less what the bare slabs gain in DFT. Band edges are those of the unstrained bulk crystals in HSE06, plus any spin–orbit shift, lined up by the atoms' potentials in each slab's middle, and followed to the interface along any field there. The spin–orbit shifts of Bi₂Te₂Se and PbS are HSE06's own, on that build. They're how far the whole zone's edges move, against the mean potential, when the coupling is turned on.", "check_against_measurements": {"summary": "The valence offsets were compared with published measurements on 103 pairs, whatever face was measured, and the conduction offsets on 40, many of them derived from measured gaps. They were 0.91 and 0.93 eV off (root mean square). Half of the valence offsets were within 0.38 eV, but 19 missed by over 1 eV, and the worst by 3.9 eV. Sorted afterwards, those with a face that is said to be made neutral by a partly filled plane, or with a warning of a field, did no better than predicting no change, and those with a gap of over 6 eV were about 1.2 eV off. The work and the dipole are unchecked. About a fifth of the library was added after this comparison: most of its magnets, ordered alloys and semimetals, every crystal of over 24 atoms, and those with Pr, Nd or a noble gas.", "properties": {"valence offset": {"bar": "missed, with a mean error in a change of 0.92 eV, against a bar of 0.35 and 1.76 for predicting no change", "least_change_taken_as_resolved": "0.95 eV"}, "conduction offset": {"bar": "missed, with a mean error in a change of 0.70 eV, against a bar of 0.35 and 1.42 for predicting no change", "least_change_taken_as_resolved": "0.95 eV"}}}, "known_limit": "Our DFT code often warns that a k-mesh, which is shifted off Γ, lacks the crystal's symmetry. For 107 bulk crystals with that warning, the HSE06 gaps were within 0.1 eV of VASP's. Its effect on the slabs is untested.", "warnings": ["Nothing tests how far the two crystals would react in time, or whether this interface could be grown. Other faces, endings or oxygen contents can give very different values."], "caution": "Some of these results are doubtful; see the notes after them.", "substrate": {"formula": "Bi2Te2Se", "space_group": "R-3m", "lattice_lengths_A": [4.306, 4.306, 30.945], "face": "(0001)", "cells_in_the_ending": 1, "outer_planes_before_relaxing": "Te, Bi at 1.8 Å", "on_the_relaxed_bare_face": "each element's outermost atom lies at a depth of 0.0 Å for Te, 1.8 Å for Bi and 3.6 Å for Se", "hse06_gap_eV": 0.24, "r2scan_rvv10_gap_without_spin_orbit_coupling_eV": 0.54, "spin_orbit_coupling_included": true, "bare_ionisation_energy_eV": 5.41, "bare_electron_affinity_eV": 5.17}, "film": {"formula": "PbS", "space_group": "Fm-3m", "lattice_lengths_A": [5.944, 5.944, 5.944], "face": "(111)", "cells_in_the_ending": 2, "outer_planes_before_relaxing": "Pb, S₂ at 1.7 Å", "on_the_relaxed_bare_face": "each element's outermost atom lies at a depth of 0.0 Å for Pb and 1.3 Å for S", "note": "The lattice lengths are the unstrained crystal's, and the bare levels the strained film's.", "hse06_gap_eV": 0.3, "r2scan_rvv10_gap_without_spin_orbit_coupling_eV": 0.59, "spin_orbit_coupling_included": true, "bare_ionisation_energy_eV": 4.07, "bare_electron_affinity_eV": 3.77}, "fit": "2 cells of PbS(111) on 2 of Bi₂Te₂Se(0001), with [10-1] along [1-210], in 32.1 Å² and 58 atoms; the film is strained by +2.5% and +2.5% in the plane and −2.9% along its normal", "values": {"valence_offset_eV": null, "conduction_offset_eV": null, "work_of_separation_J_per_m2": 0.31, "shortest_distance_across_A": 3.51, "interface_dipole_eV": null, "alignment": null}, "standard_errors": {"valence_offset_eV": null, "conduction_offset_eV": null, "interface_dipole_eV": null}, "definitions": {"valence_offset_eV": "The film's valence edge less the substrate's.", "conduction_offset_eV": "The film's conduction edge less the substrate's.", "work_of_separation_J_per_m2": "The energy to part the interface into two relaxed slabs, with the film still strained.", "shortest_distance_across_A": "The shortest distance between an atom of the substrate and one of the film.", "interface_dipole_eV": "How far joining raises the film's levels against the substrate's, from where a common vacuum level puts them.", "standard_errors": "Rough allowances for tied endings, a field in a slab, charge in r²SCAN's bands or a semimetal's gap on the k-mesh. They aren't statistical, and leave out the method's own error."}, "search": ["the learned potential PET-MAD, with D3's dispersion, relaxed 32 placings, and has a work of separation of 0.37 J/m² for this one", "Bi₂Te₂Se ends, before relaxing and in one cell of its face, in Te, Bi at 1.8 Å", "PbS(111) is made neutral by a partly filled outer plane, and ends, before relaxing and in 2 cells of its face, in Pb, S₂ at 1.7 Å"], "other_endings": [], "bonding": "shortest distance across 3.51 Å (Pb–Te, the film's atom first); contacts within 1.17 times their covalent radii and 0.7 Å of both atoms' shortest: none", "structure": {"cell_A": [[4.306, 0.0, 0.0], [0.0, 7.459, 0.0], [0.0, 0.0, 67.2]], "symbols": "Te Bi Se Bi Te Te Bi Se Bi Te Te Bi Se Bi Te Te Bi Se Bi Te Te Bi Se Bi Te Te Bi Se Bi Te Pb S S Pb Pb S S Pb Pb S S Pb Pb S S Pb Pb S S Pb Pb S S Pb Pb S S Pb", "substrate_atoms": 30, "positions_from_the_learned_potential_A": [[0.01, 0.0, 7.07], [2.16, 1.25, 8.82], [0.0, 2.49, 10.67], [4.31, 0.0, 12.51], [2.15, 1.24, 14.27], [0.0, 2.49, 17.37], [4.31, 0.0, 19.13], [2.15, 1.24, 20.98], [4.31, 2.49, 22.83], [2.15, 3.73, 24.58], [2.15, 1.24, 27.69], [4.31, 2.49, 29.45], [4.3, 7.45, 31.31], [2.15, 1.22, 33.06], [4.3, 2.44, 34.86], [2.16, 3.73, 7.07], [0.01, 4.98, 8.82], [2.16, 6.22, 10.67], [2.15, 3.73, 12.51], [4.31, 4.97, 14.27], [2.15, 6.22, 17.37], [2.15, 3.73, 19.13], [4.31, 4.97, 20.98], [2.15, 6.22, 22.83], [4.31, 7.46, 24.58], [0.0, 4.97, 27.69], [2.15, 6.22, 29.45], [2.15, 3.73, 31.3], [4.3, 4.98, 33.17], [2.15, 6.25, 34.91], [2.17, 6.38, 60.13], [0.02, 5.2, 58.83], [2.17, 1.06, 58.64], [0.02, 0.04, 57.05], [2.17, 3.73, 57.05], [2.17, 6.07, 55.35], [0.02, 2.58, 55.42], [2.17, 1.23, 53.7], [0.01, 4.96, 53.7], [0.01, 7.44, 52.04], [2.17, 3.72, 52.04], [0.01, 2.47, 50.37], [2.17, 6.2, 50.37], [2.17, 1.23, 48.7], [0.01, 4.96, 48.7], [2.17, 3.72, 47.04], [0.01, 7.44, 47.04], [0.01, 2.47, 45.37], [2.17, 6.2, 45.37], [0.01, 4.96, 43.7], [2.17, 1.23, 43.7], [2.17, 3.81, 42.12], [0.01, 7.36, 42.05], [2.17, 6.23, 40.34], [0.01, 2.42, 40.35], [0.01, 4.81, 38.69], [2.17, 1.34, 38.8], [2.16, 3.59, 37.36]], "relaxed_positions_A": [[0.01, 0.0, 7.07], [2.16, 1.25, 8.82], [0.0, 2.49, 10.67], [4.31, 0.0, 12.51], [2.15, 1.24, 14.27], [0.0, 2.49, 17.37], [4.31, 0.0, 19.13], [2.15, 1.24, 20.98], [4.31, 2.49, 22.83], [2.15, 3.73, 24.58], [2.15, 1.24, 27.69], [4.31, 2.49, 29.45], [4.31, 7.44, 31.29], [2.15, 1.22, 33.1], [4.31, 2.42, 34.88], [2.16, 3.73, 7.07], [0.01, 4.98, 8.82], [2.16, 6.22, 10.67], [2.15, 3.73, 12.51], [4.31, 4.97, 14.27], [2.15, 6.22, 17.37], [2.15, 3.73, 19.13], [4.31, 4.97, 20.98], [2.15, 6.22, 22.83], [4.31, 7.46, 24.58], [0.0, 4.97, 27.69], [2.15, 6.22, 29.45], [2.15, 3.74, 31.31], [4.31, 4.98, 33.2], [2.15, 6.25, 34.94], [2.17, 6.38, 60.12], [0.01, 5.2, 58.82], [2.17, 1.06, 58.63], [0.01, 0.04, 57.05], [2.16, 3.73, 57.04], [2.16, 6.08, 55.34], [0.01, 2.59, 55.41], [2.16, 1.23, 53.69], [0.01, 4.96, 53.69], [0.01, 7.45, 52.03], [2.16, 3.72, 52.03], [0.01, 2.48, 50.36], [2.16, 6.21, 50.36], [2.16, 1.23, 48.69], [0.01, 4.96, 48.69], [2.16, 3.72, 47.03], [0.01, 7.45, 47.03], [0.01, 2.48, 45.36], [2.16, 6.21, 45.36], [0.01, 4.96, 43.7], [2.16, 1.23, 43.7], [2.16, 3.83, 42.05], [0.01, 7.37, 42.01], [2.16, 6.2, 40.39], [0.01, 2.39, 40.35], [0.01, 4.83, 38.66], [2.16, 1.36, 38.75], [2.16, 3.61, 37.39]], "largest_force_eV_per_A": 0.022}, "notes_on_the_results": {"warnings": ["Spin–orbit coupling may close or invert Bi₂Te₂Se's gap, so its edges may be out by a few tenths of an eV.", "PbS's bare levels, and so the dipole, are those of its partly filled plane, and may be far from a real surface's. So may the line-up, where the crystals hardly bond.", "Spin–orbit coupling may close or invert PbS's gap, so its edges may be out by a few tenths of an eV.", "The comparison with measurements had no search of the whole zone, and took every spin–orbit shift from r²SCAN, so it doesn't test how the edges of Bi₂Te₂Se and PbS are found here."], "why_null": "Values of valence_offset_eV, conduction_offset_eV, interface_dipole_eV and alignment that aren't known to be sound are left out."}, "run_times": ["structure search with the learned potential PET-MAD and D3 (58 atoms): 170 s on 16 vCPUs (AMD EPYC).", "r²SCAN+rVV10 potentials and edges of a bulk crystal in our DFT code, 2 runs (2 to 5 atoms): 5 to 8 s each on 16 vCPUs (AMD EPYC).", "HSE06 band edges of a bulk crystal in our DFT code, 2 runs (2 to 5 atoms): 8 to 10 s each on 16 vCPUs (AMD EPYC).", "r²SCAN+rVV10 relaxation of a slab in our DFT code, 3 runs (28 to 58 atoms): 16 to 133 s each on 16 vCPUs (AMD EPYC).", "r²SCAN+rVV10 single point of a slab in our DFT code, 3 runs (28 to 58 atoms): 17 to 122 s each on 16 vCPUs (AMD EPYC).", "HSE06 band edges of Bi₂Te₂Se, at listed points and over the zone, in our DFT code (5 atoms): 17 s on 16 vCPUs (Intel Xeon).", "HSE06 band edges of Bi₂Te₂Se over the zone, without and with spin–orbit coupling, each started from r²SCAN, in our DFT code (5 atoms): 172 s on 16 vCPUs (Intel Xeon).", "HSE06 band edges of PbS, at listed points and over the zone, in our DFT code (2 atoms): 9 s on 16 vCPUs (AMD EPYC).", "HSE06 band edges of PbS over the zone, without and with spin–orbit coupling, each started from r²SCAN, in our DFT code (2 atoms): 54 s on 16 vCPUs (Intel Xeon)."]}